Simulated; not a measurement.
{"formula": "Na3RaAs2", "space_group": "Immm", "property": "Bader charges", "method": {"name": "r²SCAN+rVV10, with Bader's analysis of the density", "program": "our DFT code", "known_error": "In our tests on over 100 crystals, our DFT code's and VASP's mean charges of an element differed by 0.01 e in the median, and by about 0.3 e at most, in perchlorates, where our DFT code's match a calculation with all the electrons."}, "notes": ["Sites are numbered by element in the order of the structure's list, and are given only where an element's atoms differ by 0.05 e or more.", "A Bader charge is not an oxidation state: in a salt it's usually smaller, and in an alloy it also counts how the atoms share the space.", "Our own script averages the atoms' charges, and gives any maximum of the density on a bond between two like atoms of a non-metal or metalloid to those atoms.", "The values leave out spin–orbit coupling.", "The remaining notes are on the crystal's structure and ground state.", "Nearly all the compounds of Ra from which the hull is built are copies of like elements' compounds, so a missing competing phase is likelier than usual.", "The gap in r²SCAN+rVV10 is typically 20 to 30% too narrow, by our tests."], "values": {"mean_charges_e": {"Na": 0.78, "Ra": 1.26, "As": -1.8}, "charges_of_unlike_sites_e": {"As1": -1.44, "As2": -2.15}, "mean_basin_volumes_Å3": {"Na": 11.0, "Ra": 34.9, "As": 50.0}}, "structure": {"cell": {"a": 4.839, "b": 8.993, "c": 15.418}, "sites": [["Na", "4g", 0, 0.34, 0], ["Na", "8l", 0, 0.1831, 0.341], ["Ra", "4i", 0, 0, 0.1391], ["As", "4h", 0, 0.3612, 0.5], ["As", "4j", 0.5, 0, 0.3124]], "relaxed_in": "r²SCAN+rVV10", "starting_structure": "a guess, made by putting other elements into another crystal's structure, with its cell estimated from like compounds, by learned potentials and a fit to DFT's volumes"}, "ground_state": {"method": "r²SCAN+rVV10", "program": "our DFT code", "energy_above_hull_meV_per_atom": 40, "magnetic_order": "none"}, "run_times": {"this_property": ["Our DFT code, r²SCAN+rVV10 single point with Bader charges (12 atoms, 120 k-points): 57 s on 4 vCPUs (Intel Xeon)."]}}